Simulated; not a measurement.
{"film": "amorphous In–W–Zn oxide (In:W:Zn = 3:1:2)", "defect": "one H in an oxygen vacancy", "series": "Single H atoms in oxygen vacancies in amorphous In–W–Zn oxide (In:W:Zn = 3:1:2), from site to site", "method": "Plane-wave PAW DFT in our DFT code, at the one k-point (¼, ¼, ¼) and at the film's own fixed lattice. r²SCAN found the structures, with the middle of a smooth cutoff at 330 eV in the searches and then at 540 eV. HSE06, DD-PBE0 and HISS are single points at those structures, at 510 eV. DD-PBE0 has 1/ε∞ = 0.254 of exact exchange, by the film's calculated ε∞, and HISS is a double range-separated hybrid. An even number of electrons was relaxed without spin, and then tested for a lower magnetic state in r²SCAN, but in the hybrids' single points only at saddles with a narrow gap, and where W has about a fifth or more of r²SCAN's highest filled level. \"HSE06, relaxed\" is no single point, but has each structure converged again in HSE06. At each charge DFT relaxed starting structures about the site, and for a full shell that stayed there a learned potential proposed more. The lowest form at the site was taken, which needn't be the lowest in the cell. Where hops were searched, it then settled, step by step, into any lower minimum that it reaches with its electrons kept, either over less than 0.2 eV or, if that minimum is no hop away, by a way no higher than its lowest hop. Values are for the settled form unless they say otherwise. No search was made for single electrons on one or two W ions, which r²SCAN may not hold. Only forms with the H on metal were searched, and a hydroxyl beside trapped electrons may lie lower, as one did by 1.1 eV in r²SCAN in a cell of amorphous SnO₂. Further electrons count as the defect's if a metal within 4.2 Å of the H has a good share of them, so their trap may be a new bond beside it. Some starts at −1 moved metals, an O or the H by 1 to 3 Å to make room for one, and how fast such a form arises is unknown. The learned potential followed up only the first round of those starts, and only where that gave a new or lower form. A hop moves an O or H by over 1.5 Å to another site, or changes what an H is bonded to. It keeps any trapped electrons at every minimum and saddle on its way, and in r²SCAN has a barrier back of at least 0.15 eV. Its barrier is r²SCAN's highest saddle over the start, with no zero-point energy or correction for images. Where it has several, those within 0.1 eV of that one were tested too, and some lower ones, as where its prefactor is large. Its rate adds the waiting time over any of them that lengthens the wait by a quarter or more in some method. An untested one may still be the slowest. A rate is along that one way, and counts no time in any minimum but the start. A hop's end may fall further. A single hop may be undone, so these aren't the activation energies of diffusion. Climbing-image nudged elastic bands (NEBs) ran towards the likeliest neighbouring minima. A saddle was sought at each hump, and any that converged was relaxed down both sides, until saddles, or NEBs with no hump, joined the two ends, or a few rounds had run. The lowest hops found are given, with each sort of end in turn. Rates are from harmonic transition-state theory with quantum modes and no thermal expansion, times Skodje and Truhlar's tunnelling factor for a parabolic barrier. A prefactor is one saddle's rate divided by exp(−barrier/kT), so it includes the zero-point energy, which the barrier leaves out. Every method's rate has r²SCAN's prefactor, in which any other mode within 15 cm⁻¹ of zero counts as 15. The modes are the whole cell's, at the lower cutoff. Structures and charges are r²SCAN's. A metal counts as bonded to O and to H within 2.65 and 2.45 Å for In, 2.55 and 2.25 Å for W and 2.5 and 2.25 Å for Zn. A bond to O is broken or made if it passes that by 0.15 Å on both sides. Coordinates are in Å from the O, the vacant site, the H or the middle of two H.", "film's_making": "The film is modelled by 6 cubic and periodic cells of 155 atoms, with no surface and no hydrogen of their own. They're fully oxidised (In at +3, W at +6, Zn at +2), so no cation dopes them, and they have no carriers. A learned potential cooled each from a melt, at 30 K/ps from 1,900 to 700 K, at no pressure. Its cations began mixed at random, and cells so small can't show whether they would separate. r²SCAN relaxed the cells to zero pressure, though a cube keeps a shear stress, mostly of 1 to 2 GPa, and aged them: it put a vacancy (neutral, and +2) or a proton at each O, or a hydride beside each metal atom, relaxed, undid that and relaxed again, and kept forms that were over 0.04 eV lower with no O–O or metal–metal bond. A wider search can still find lower ones. A sputtered or ALD film isn't made so, and its structure may differ.", "known_errors": "A random sample of defects was repeated, across some tens of amorphous oxides of In or Sn with various other cations. At the same structures, 55 r²SCAN barriers differed in VASP by 0.04 eV (root mean square; 5% of their mean). Against the RPA at the same structures, 227 barriers differed by 14% of their mean in r²SCAN, 8% in HSE06, 7% in DD-PBE0 and 18% in HISS (root mean squares). On average r²SCAN's were 7% lower, and HISS's 7% higher. The following tests are of the same methods in amorphous In–Ga–Zn oxides, and not in this film. At 34 sites r²SCAN's search was repeated with twice the effort and another seed. Of their 50 lowest barriers, 37 stayed within 0.05 eV. The rest moved by a median of 24%, and three several-fold, mostly as the defect began in another form. At the full cutoff and with opposite finite differences, 12 hops' r²SCAN prefactors moved by 0.08 of a decade (root mean square; 20%), but the harmonic approximation itself wasn't tested. Converged again in cells eight times as large, in r²SCAN at the lower cutoff, 61 barriers moved by 0.10 eV (root mean square; 12% of their mean), and most where the defect rearranges the film widely. Nine more had saddles whose filled level lay over r²SCAN's conduction edge or within 0.3 eV of it, and at least four of those ionised. Even with their electrons kept at the defect, the nine fell by 25% on average (17% in HSE06 at those structures), and two by over 75%.", "lab_check": "Nothing that this method gives for defects in this film has been checked against measurements. Against six measured amorphous oxides with Sn or Mg, HSE06's gaps were on average 31% too narrow, and HISS's and DD-PBE0's 12 and 15% off (root mean squares). What follows is of the same method in oxides of In, Ga and Zn alone. We found no measured barrier or rate that is known to be this defect's, so these values are unchecked. Models of films' anneals and transistors' drift that were built on like calculations have missed their tests against measurements.", "cell": {"atoms": "In30 W10 Zn20 O95", "side_Å": 12.56, "film's_density_g/cm³": 6.67}, "site": "cell 5, site 111 (In2W), an O that was chosen at random, apart from its cell's others", "charges": [{"charge": "+1", "start": {"vacant_O_site_in_the_perfect_film": {"its_metals_(and_how_many_O_each_has)": "W at 2.03 Å (5 O), In at 2.11 Å (5 O), In at 2.21 Å (6 O)", "Bader_charge_e": -1.24, "electron's_potential_energy_over_the_mean_at_O_eV": -0.0}, "hydrogen_is": "H on metal", "hydrogen": [{"nearest_O_Å": 2.608, "its_metals": "In at 1.75 Å (4 O)", "Bader_charge_e": -0.39}]}, "search": "48 relaxations at neighbouring places, 24 NEBs and 28 saddles", "hops": [{"hop": "from H on metal to a hydroxyl", "saddles_on_the_way": 1, "H_moves_Å": [2.96], "film's_change": {"furthest_move": "O by 0.91 Å", "move_over_0.5_Å": "3 O and 1 In", "bonds_broken": "3 In–O", "bonds_made": "2 In–O and 1 W–O"}, "saddle": {"its_unstable_mode_moves_most": "H", "hydrogen": [{"nearest_O_Å": 1.476, "its_metals": "In at 1.77 Å (3 O), In at 2.36 Å (5 O)", "Bader_charge_e": -0.05}], "atoms_within_3.5_Å_of_the_moving_H_xyz": "H 0.00 0.00 0.00; O 0.96 -0.99 0.53; In -0.64 1.59 -0.43; In -0.35 -0.75 2.21; In -0.25 -2.34 -0.80; O 1.24 2.00 -1.57; O 1.08 -1.43 -2.20; O 0.21 1.12 2.88; O -2.59 0.90 1.49; O -0.81 -2.79 1.28; O -1.42 -1.38 -2.61; O 0.05 3.32 0.58; In 3.03 -1.33 0.65; O -2.96 -1.69 0.34", "imaginary_wavenumber_cm⁻¹": 779}, "end": {"hydrogen_is": "a hydroxyl", "hydrogen": [{"nearest_O_Å": 0.972, "next_O_Å": 2.37, "between_those_O_Å": 2.7, "nearest_O's_metals": "In at 2.11 Å (6 O), In at 2.32 Å (5 O), In at 2.49 Å (6 O)", "Bader_charge_e": 0.58}], "trapped_electrons": {"of_the_highest_filled_level": "In with 3 O has 32% (and gains 0.92 e), In with 5 O has 8% (and gains 0.16 e)", "closest_of_those_metals": "In–In at 3.06 Å, against 3.34 in the perfect film"}}, "end_over_the_start_eV": {"r²SCAN": -0.41, "HSE06": -0.57, "DD-PBE0": -0.57, "HISS": -0.6, "HSE06, relaxed": -0.53}, "barrier_eV": {"r²SCAN": 0.73, "HSE06": 0.67, "DD-PBE0": 0.68, "HISS": 0.67, "HSE06, relaxed": 0.72}, "barrier's_range_across_methods": {"eV": 0.06, "percent_of_their_mean": 9}, "zero-point_change_eV": -0.01, "rates": {"100 °C": {"prefactor_THz": 0.66, "log10_of_the_rate_per_second": {"r²SCAN": 1.9, "HSE06": 2.7, "DD-PBE0": 2.6, "HISS": 2.8, "HSE06, relaxed": 2.1}, "range_in_decades": 0.9, "H's_rate_over_D's": 2.0}, "250 °C": {"prefactor_THz": 0.47, "log10_of_the_rate_per_second": {"r²SCAN": 4.6, "HSE06": 5.2, "DD-PBE0": 5.1, "HISS": 5.2, "HSE06, relaxed": 4.8}, "range_in_decades": 0.6, "H's_rate_over_D's": 1.7}, "400 °C": {"prefactor_THz": 0.4, "log10_of_the_rate_per_second": {"r²SCAN": 6.1, "HSE06": 6.6, "DD-PBE0": 6.5, "HISS": 6.6, "HSE06, relaxed": 6.2}, "range_in_decades": 0.5, "H's_rate_over_D's": 1.5}}}, {"hop": "from H on metal to a hydroxyl", "saddles_on_the_way": 1, "H_moves_Å": [2.34], "film's_change": {"furthest_move": "O by 0.90 Å", "move_over_0.5_Å": "2 O and 1 W", "bonds_broken": "3 In–O", "bonds_made": "2 In–O and 2 W–O"}, "saddle": {"its_unstable_mode_moves_most": "H", "hydrogen": [{"nearest_O_Å": 1.351, "next_O_Å": 2.9, "between_those_O_Å": 2.77, "nearest_O's_metals": "W at 1.87 Å (5 O), Zn at 2.01 Å (4 O)", "its_metals": "In at 1.86 Å (3 O)", "Bader_charge_e": 0.09}], "atoms_within_3.5_Å_of_the_moving_H_xyz": "H 0.00 0.00 0.00; O -1.10 -0.05 0.78; In 1.30 0.68 -1.13; In 1.49 -1.54 1.40; W -2.33 -1.18 -0.07; O -1.28 -2.58 -0.36; O 1.99 0.33 2.12; Zn -1.53 1.03 2.42; O -2.71 0.02 -1.43; O 1.93 2.51 -0.19; O 2.73 -1.66 -0.32; O 0.40 2.11 -2.52; O -0.34 -2.34 2.40", "imaginary_wavenumber_cm⁻¹": 968}, "end": {"hydrogen_is": "a hydroxyl", "hydrogen": [{"nearest_O_Å": 0.975, "next_O_Å": 2.69, "between_those_O_Å": 2.67, "nearest_O's_metals": "Zn at 1.99 Å (4 O), W at 2.04 Å (5 O)", "Bader_charge_e": 0.54}], "trapped_electrons": {"of_the_highest_filled_level": "In with 3 O has 30% (and gains 0.97 e)"}}, "end_over_the_start_eV": {"r²SCAN": 0.42, "HSE06": 0.28, "DD-PBE0": 0.29, "HISS": 0.29, "HSE06, relaxed": 0.32}, "barrier_eV": {"r²SCAN": 0.89, "HSE06": 0.85, "DD-PBE0": 0.87, "HISS": 0.9, "HSE06, relaxed": 0.89}, "barrier's_range_across_methods": {"eV": 0.05, "percent_of_their_mean": 5}, "zero-point_change_eV": -0.04, "rates": {"100 °C": {"prefactor_THz": 0.58, "log10_of_the_rate_per_second": {"r²SCAN": -0.3, "HSE06": 0.2, "DD-PBE0": 0.1, "HISS": -0.4, "HSE06, relaxed": -0.3}, "range_in_decades": 0.6, "H's_rate_over_D's": 2.6}, "250 °C": {"prefactor_THz": 0.27, "log10_of_the_rate_per_second": {"r²SCAN": 2.9, "HSE06": 3.2, "DD-PBE0": 3.1, "HISS": 2.8, "HSE06, relaxed": 2.8}, "range_in_decades": 0.4, "H's_rate_over_D's": 1.9}, "400 °C": {"prefactor_THz": 0.2, "log10_of_the_rate_per_second": {"r²SCAN": 4.6, "HSE06": 4.9, "DD-PBE0": 4.8, "HISS": 4.6, "HSE06, relaxed": 4.6}, "range_in_decades": 0.3, "H's_rate_over_D's": 1.7}}}, {"hop": "H moves among the metals", "saddles_on_the_way": 2, "at_the_highest": "a rearrangement on the way", "H_moves_Å": [3.92], "film's_change": {"furthest_move": "O by 0.92 Å", "move_over_0.5_Å": "2 O and 1 In", "bonds_broken": "3 In–O", "bonds_made": "2 In–O and 1 W–O"}, "saddle": {"its_unstable_mode_moves_most": "In", "hydrogen": [{"nearest_O_Å": 2.586, "its_metals": "In at 1.96 Å (5 O), In at 2.35 Å (5 O)", "Bader_charge_e": -0.46}], "atoms_within_3.5_Å_of_the_moving_H_xyz": "H 0.00 0.00 0.00; In -0.75 1.59 0.86; In 1.78 -1.37 -0.68; O 0.05 -2.38 1.01; O 0.52 2.51 -0.61; O 1.26 -0.25 -2.34; O -1.69 0.12 2.13; O 2.79 0.28 0.09; In 0.03 1.50 -2.47; O 1.15 1.59 2.18; Zn -0.63 -1.37 2.70; O -1.69 -2.32 -1.22; O -2.67 1.62 -0.14; O -1.69 0.30 -2.90; In 2.40 2.39 0.62", "imaginary_wavenumber_cm⁻¹": 88}, "end": {"hydrogen_is": "H on metal", "hydrogen": [{"nearest_O_Å": 2.473, "its_metals": "In at 1.92 Å (5 O), In at 2.08 Å (6 O)", "Bader_charge_e": -0.46}]}, "end_over_the_start_eV": {"r²SCAN": 1.32, "HSE06": 1.32, "DD-PBE0": 1.32, "HISS": 1.33, "HSE06, relaxed": 1.35}, "barrier_eV": {"r²SCAN": 1.5, "HSE06": 1.54, "DD-PBE0": 1.55, "HISS": 1.58, "HSE06, relaxed": 1.58}, "barrier's_range_across_methods": {"eV": 0.08, "percent_of_their_mean": 5}, "zero-point_change_eV": -0.01, "rates": {"100 °C": {"prefactor_THz": 0.17, "log10_of_the_rate_per_second": {"r²SCAN": -9.0, "HSE06": -9.6, "DD-PBE0": -9.7, "HISS": -10.1, "HSE06, relaxed": -10.1}, "range_in_decades": 1.0, "H's_rate_over_D's": 1.3}, "250 °C": {"prefactor_THz": 0.14, "log10_of_the_rate_per_second": {"r²SCAN": -3.3, "HSE06": -3.7, "DD-PBE0": -3.8, "HISS": -4.1, "HSE06, relaxed": -4.1}, "range_in_decades": 0.7, "H's_rate_over_D's": 1.2}, "400 °C": {"prefactor_THz": 0.13, "log10_of_the_rate_per_second": {"r²SCAN": -0.1, "HSE06": -0.5, "DD-PBE0": -0.5, "HISS": -0.7, "HSE06, relaxed": -0.7}, "range_in_decades": 0.6, "H's_rate_over_D's": 1.1}}}]}], "note_on_the_runs": "A run of rough relaxations has up to four, with the time of all and the steps of the longest.", "run_times": ["rough r²SCAN relaxations of a search, in our DFT code, 14 runs (155 atoms): 586 to 1,942 s each on 4 vCPUs (AMD EPYC, Intel Xeon).", "rough r²SCAN bands, with their saddles and descents, in our DFT code, 24 runs (155 atoms): 131 to 8,690 s each on 4 vCPUs (AMD EPYC, Intel Xeon).", "r²SCAN saddle search and single point, in our DFT code, 3 runs (155 atoms): 409 to 560 s each on 8 vCPUs (Intel Xeon).", "single points in HSE06, DD-PBE0, HISS, with the search for lower states, in our DFT code, 6 runs (155 atoms): 42 to 66 s each on one H100.", "HSE06 saddle search and single point, in our DFT code, 3 runs (155 atoms): 37 to 39 s each on one H100.", "r²SCAN relaxation and single point, in our DFT code, 3 runs (155 atoms): 291 to 805 s each on 8 vCPUs (AMD EPYC, Intel Xeon).", "HSE06 relaxation and single point, in our DFT code, 3 runs (155 atoms): 24 to 28 s each on one H100.", "the whole cell's rough r²SCAN force constants, by finite differences, in our DFT code, 3 runs (155 atoms): 175 to 179 s each on one H100.", "the whole cell's rough r²SCAN force constants, by finite differences, in our DFT code (155 atoms): 3,143 s on 16 vCPUs (AMD EPYC)."]}